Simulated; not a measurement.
{"series": "Selective deposition: Ru(EtCp)₂ [bis(ethylcyclopentadienyl)ruthenium] on a layer of each inhibitor on bare Rh(111)", "what_changes": "the inhibitor", "about": "These values are gathered from the members' own records, and the series may have further members that aren't given here. A pair of members is compared in the methods that have both. The methods disagree on it if two put it in opposite orders, each by more than any stated margin, and it's otherwise too close to tell if one is within that margin. Signs are counted likewise. A percentage is null where the mean size is within the margin. Agreement between methods doesn't show that they're right.", "quantities": [{"quantity": "the whole precursor's adsorption energy on the full layer, in eV", "methods_and_checks": ["Plane-wave PAW DFT on slabs in the DFT code. Learned potentials proposed the structures, r²SCAN+rVV10 converged them, and any other method is a single point on those. Energies have no zero-point terms. Each member has the fastest of its searched reactions, by transition-state theory at 250 °C and 10 Pa, so the sort can change along the series. A product can fall back until its by-product leaves, or until a further step uses it up, which is assumed to take a second. An H atom that splits off an arriving molecule on a metal is assumed not to return. The layer is one packing in a small periodic cell, on an ideal slab, and a missing molecule repeats in every cell. A real layer has a range of gaps, and boundaries and dirt, and can spread aside to make room. A co-reactant can also change it, as by hydrolysing a silane's remaining ligands. So these numbers don't say whether a real film grows. No barrier in a layer has been checked against a measurement. Forty cases on layers were searched again, from another seed and with twice the effort. In r²SCAN+rVV10, 76 bound states moved by 0.06 eV on average (5% of the binding), and three were lower by 0.2 to 0.9 eV. 126 reactions' tops moved by 0.15 eV (13% of their mean distance from the gas's level): 12 were lower by 0.2 to 1.3 eV, and 14 higher by 0.2 to 1.0. So the fastest rate at 250 °C moved over a hundredfold on 17 of 75 faces. Both searches share their potentials and their rules for sites, and can miss the same path. These are calculated steps on ideal slabs, and no forecast of whether or where a film grows, even where the methods agree. A rule that we built on such steps called 22 of 50 published cases of selective deposition rightly (44%), where always saying “no selectivity” gets 25."], "members": [{"member": "SiMe₃(NMe₂) [(dimethylamino)trimethylsilane]", "r²SCAN+rVV10": -1.1, "rev-vdW-DF2": -0.96, "optB88-vdW": -1.32}, {"member": "aniline", "r²SCAN+rVV10": -1.17, "rev-vdW-DF2": -1.07, "optB88-vdW": -1.43}]}, {"quantity": "the energy of the fastest reaction's top on the full layer, from the reactants, in eV", "methods_and_checks": ["Plane-wave PAW DFT on slabs in the DFT code. Learned potentials proposed the structures, r²SCAN+rVV10 converged them, and any other method is a single point on those. Energies have no zero-point terms. Each member has the fastest of its searched reactions, by transition-state theory at 250 °C and 10 Pa, so the sort can change along the series. A product can fall back until its by-product leaves, or until a further step uses it up, which is assumed to take a second. An H atom that splits off an arriving molecule on a metal is assumed not to return. The layer is one packing in a small periodic cell, on an ideal slab, and a missing molecule repeats in every cell. A real layer has a range of gaps, and boundaries and dirt, and can spread aside to make room. A co-reactant can also change it, as by hydrolysing a silane's remaining ligands. So these numbers don't say whether a real film grows. No barrier in a layer has been checked against a measurement. Forty cases on layers were searched again, from another seed and with twice the effort. In r²SCAN+rVV10, 76 bound states moved by 0.06 eV on average (5% of the binding), and three were lower by 0.2 to 0.9 eV. 126 reactions' tops moved by 0.15 eV (13% of their mean distance from the gas's level): 12 were lower by 0.2 to 1.3 eV, and 14 higher by 0.2 to 1.0. So the fastest rate at 250 °C moved over a hundredfold on 17 of 75 faces. Both searches share their potentials and their rules for sites, and can miss the same path. These are calculated steps on ideal slabs, and no forecast of whether or where a film grows, even where the methods agree. A rule that we built on such steps called 22 of 50 published cases of selective deposition rightly (44%), where always saying “no selectivity” gets 25."], "members": [{"member": "SiMe₃(NMe₂) [(dimethylamino)trimethylsilane]", "note": "Ru(EtCp)₂ → C₁₄H₁₇Ru* + H*, by C–H scission.", "r²SCAN+rVV10": -0.04, "rev-vdW-DF2": 0.1, "optB88-vdW": -0.12}, {"member": "aniline", "note": "Ru(EtCp)₂ → C₁₄H₁₇Ru* + H*, by C–H scission.", "r²SCAN+rVV10": 0.74, "rev-vdW-DF2": 0.87, "optB88-vdW": 0.46}]}, {"quantity": "the whole precursor's adsorption energy on the layer with one molecule missing, in eV", "methods_and_checks": ["Plane-wave PAW DFT on slabs in the DFT code. Learned potentials proposed the structures, r²SCAN+rVV10 converged them, and any other method is a single point on those. Energies have no zero-point terms. Each member has the fastest of its searched reactions, by transition-state theory at 250 °C and 10 Pa, so the sort can change along the series. A product can fall back until its by-product leaves, or until a further step uses it up, which is assumed to take a second. An H atom that splits off an arriving molecule on a metal is assumed not to return. The layer is one packing in a small periodic cell, on an ideal slab, and a missing molecule repeats in every cell. A real layer has a range of gaps, and boundaries and dirt, and can spread aside to make room. A co-reactant can also change it, as by hydrolysing a silane's remaining ligands. So these numbers don't say whether a real film grows. No barrier in a layer has been checked against a measurement. Forty cases on layers were searched again, from another seed and with twice the effort. In r²SCAN+rVV10, 76 bound states moved by 0.06 eV on average (5% of the binding), and three were lower by 0.2 to 0.9 eV. 126 reactions' tops moved by 0.15 eV (13% of their mean distance from the gas's level): 12 were lower by 0.2 to 1.3 eV, and 14 higher by 0.2 to 1.0. So the fastest rate at 250 °C moved over a hundredfold on 17 of 75 faces. Both searches share their potentials and their rules for sites, and can miss the same path. These are calculated steps on ideal slabs, and no forecast of whether or where a film grows, even where the methods agree. A rule that we built on such steps called 22 of 50 published cases of selective deposition rightly (44%), where always saying “no selectivity” gets 25."], "members": [{"member": "SiMe₃(NMe₂) [(dimethylamino)trimethylsilane]", "r²SCAN+rVV10": -1.2, "rev-vdW-DF2": -0.95, "optB88-vdW": -1.23}, {"member": "aniline", "r²SCAN+rVV10": -1.17, "rev-vdW-DF2": -0.94, "optB88-vdW": -1.23}]}, {"quantity": "the energy of the fastest reaction's top on the layer with one molecule missing, from the reactants, in eV", "methods_and_checks": ["Plane-wave PAW DFT on slabs in the DFT code. Learned potentials proposed the structures, r²SCAN+rVV10 converged them, and any other method is a single point on those. Energies have no zero-point terms. Each member has the fastest of its searched reactions, by transition-state theory at 250 °C and 10 Pa, so the sort can change along the series. A product can fall back until its by-product leaves, or until a further step uses it up, which is assumed to take a second. An H atom that splits off an arriving molecule on a metal is assumed not to return. The layer is one packing in a small periodic cell, on an ideal slab, and a missing molecule repeats in every cell. A real layer has a range of gaps, and boundaries and dirt, and can spread aside to make room. A co-reactant can also change it, as by hydrolysing a silane's remaining ligands. So these numbers don't say whether a real film grows. No barrier in a layer has been checked against a measurement. Forty cases on layers were searched again, from another seed and with twice the effort. In r²SCAN+rVV10, 76 bound states moved by 0.06 eV on average (5% of the binding), and three were lower by 0.2 to 0.9 eV. 126 reactions' tops moved by 0.15 eV (13% of their mean distance from the gas's level): 12 were lower by 0.2 to 1.3 eV, and 14 higher by 0.2 to 1.0. So the fastest rate at 250 °C moved over a hundredfold on 17 of 75 faces. Both searches share their potentials and their rules for sites, and can miss the same path. These are calculated steps on ideal slabs, and no forecast of whether or where a film grows, even where the methods agree. A rule that we built on such steps called 22 of 50 published cases of selective deposition rightly (44%), where always saying “no selectivity” gets 25."], "members": [{"member": "SiMe₃(NMe₂) [(dimethylamino)trimethylsilane]", "note": "Ru(EtCp)₂ → C₁₄H₁₇Ru* + H*, by C–H scission.", "r²SCAN+rVV10": -0.52, "rev-vdW-DF2": -0.28, "optB88-vdW": -0.36}, {"member": "aniline", "note": "Ru(EtCp)₂ → C₁₄H₁₇Ru* + H*, by C–H scission.", "r²SCAN+rVV10": -0.77, "rev-vdW-DF2": -0.45, "optB88-vdW": -0.64}]}]}